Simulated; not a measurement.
{"formula": "RbGdSiSe4", "space_group": "P2_1", "property": "effective masses", "method": {"name": "r²SCAN+rVV10 without spin–orbit coupling or phonons, as the bare bands' conductivity masses, averaged over each edge's carriers at 300 K", "program": "The DFT code and BoltzTraP2 26.3.1"}, "notes": ["A carrier's mass is the harmonic mean over directions.", "The distance to the next band is the least at one k-point, among the states within 0.1 eV of the edge.", "Spin–orbit coupling on its heavy atoms can change the masses markedly.", "The moments are held in their order, which a real crystal may have lost at 300 K. Another order, even of nearly the same energy, can halve or double a heavy mass.", "Values are capped at 50 mₑ. A heavier mass is only rough, and the interpolation's noise can make it far too light.", "Coordinates of k are in the reciprocal axes of the conventional cell.", "The remaining notes are on the crystal's structure and ground state.", "The gap in r²SCAN+rVV10 is typically 20 to 30% too narrow, by our tests.", "r²SCAN+rVV10 can choose the wrong magnetic order, or give one to a crystal that really has none."], "caution": "Some of these results are doubtful; see the notes after them.", "structure": {"cell": {"a": 6.642, "b": 6.955, "c": 9.195, "beta": 108.84}, "sites": [["Rb", "2a", 0.2411, 0, 0.4375], ["Gd", "2a", 0.2684, 0.0179, 0.95], ["Si", "2a", 0.2886, 0.4818, 0.1752], ["Se", "2a", 0.0779, 0.4283, 0.9301], ["Se", "2a", 0.0942, 0.4852, 0.3346], ["Se", "2a", 0.464, 0.7433, 0.7791], ["Se", "2a", 0.4915, 0.7519, 0.205]], "relaxed_in": "r²SCAN+rVV10", "starting_structure": "a guess, made by putting other elements into another crystal's structure, and relaxing or resizing it with learned potentials"}, "values": {"electron_mass_mₑ": "over 50", "electron_masses_by_direction_mₑ": {"along b": "over 50", "at 2° from a": "over 50", "at 2° from the normal to the ab plane": "over 50"}, "electron_density_of_states_mass_mₑ": 43, "effective_density_of_conduction_states_at_300_K_per_cm3": 7.1e+21, "conduction_bottom_at": "Γ", "distance_to_the_next_conduction_band_of_its_spin_eV": 0.0, "hole_mass_mₑ": 0.92, "hole_masses_by_direction_mₑ": {"along b": 0.34, "at 6° from a": 4.6, "at 6° from the normal to the ab plane": 12}, "hole_density_of_states_mass_mₑ": 2.2, "effective_density_of_valence_states_at_300_K_per_cm3": 8.4e+19, "valence_top_at": "Γ", "distance_to_the_next_valence_band_of_its_spin_eV": 0.01}, "ground_state": {"method": "r²SCAN+rVV10", "program": "dft", "energy_above_hull_meV_per_atom": 0, "magnetic_order": "antiferromagnetic", "kind_of_order_is_decided_in_this_method": false}, "notes_on_the_results": {"notes": ["Electrons, whose edge lies at Γ: 190 mₑ along b, 240 at 2° from a and 980 at 2° from the normal to the ab plane, with a harmonic mean of 290. Their density-of-states mass, with all bands and valleys, is 43.0 mₑ. At the edge's own wavevector, the next band of its spin lies 0.03 eV higher. Among the states within 0.1 eV of the edge, that vertical distance falls to zero.", "HSE06 puts the conduction bottom at zone-boundary point k = (0.5, 0, −0.5), so the electrons' masses may differ from these.", "The conduction bottom is probably gadolinium's empty 4f level, as it chiefly was in 161 of the 162 similar crystals with such heavy electrons whose edges we analysed. The electrons' masses then depend strongly on where that level falls, and in one repeat a second code's was nearly three times as heavy.", "The remaining notes are on the crystal's structure and ground state.", "The magnetic order is undecided, since the lowest states are too close to rank with confidence."], "on_the_method": {"known_error": "We have no test on magnets or on bands as narrow as its electrons', whose masses depend strongly on the functional, and whose real carriers often hop as small polarons."}}, "run_times": {"this_property": ["r²SCAN+rVV10 single point with band energies, 5 runs (14 atoms, 96 k-points, spin-polarised): from 48 s (bands at 76 k-points) to 3.4 min (bands at 320 k-points) on 16 vCPUs (Intel Xeon), summing to 12 min.", "BoltzTraP2, band interpolation and Boltzmann transport (14 atoms, 28 bands, 601 irreducible k-points): 12 s on 4 vCPUs (AMD EPYC).", "Together these used 3.3 vCPU-hours."]}}